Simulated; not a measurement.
{"formula": "Eu2Sn3O8", "space_group": "C2/m", "property": "plasma frequency and Fermi velocity", "method": {"name": "r²SCAN", "program": "The DFT code and BoltzTraP2 26.3.1", "known_error": "In our tests on 28 metals, its plasma frequencies missed the measured ones by 13% in the median and were mostly too high, most of all in the magnets Fe and FeSn, at 1.7 and 2.6 times the measured."}, "notes": ["BoltzTraP2 interpolated the bands from 1107 irreducible k-points. The sums over the Fermi surface are at 300 K, without spin–orbit coupling. The plasma frequency is Drude's, unscreened. All electrons are taken to have one mean free path λ, which isn't calculated. Correlations that make electrons heavier are left out.", "r²SCAN puts europium's filled 4f states too high, so the real crystal may be a semiconductor, with no Fermi surface.", "These are the figures of the magnetic order that is given, and can change much with that order.", "The remaining notes are on the crystal's structure and ground state.", "r²SCAN can make the volume of a compound of divalent Eu 5% too small.", "r²SCAN can choose the wrong magnetic order in a metal."], "caution": "The crystal's structure or ground state is in some doubt; see the notes after the results.", "structure": {"cell": {"a": 11.752, "b": 6.478, "c": 5.416, "beta": 110.73}, "sites": [["Eu", "4i", 0.2818, 0, 0.8411], ["Sn", "2a", 0, 0, 0], ["Sn", "4h", 0, 0.261, 0.5], ["O", "4i", 0.0974, 0, 0.4102], ["O", "4i", 0.3934, 0, 0.5456], ["O", "8j", 0.1053, 0.2176, 0.8958]], "relaxed_in": "r²SCAN", "starting_structure": "a guess, made by putting other elements into another crystal's structure, and relaxing or resizing it with learned potentials"}, "values": {"plasma_frequency_eV": 0.75, "rms_fermi_velocity_1e5_m_per_s": 0.76, "resistivity_times_mean_free_path_1e-16_ohm_m2": 119, "lowest_plasma_frequency_eV": 0.58, "highest_plasma_frequency_eV": 0.91, "resistivity_times_mean_free_path_along_best_axis_1e-16_ohm_m2": 82.6, "resistivity_times_mean_free_path_along_worst_axis_1e-16_ohm_m2": 236}, "ground_state": {"method": "r²SCAN", "program": "dft", "energy_above_hull_meV_per_atom": 68, "magnetic_order": "antiferromagnetic", "kind_of_order_is_decided_in_this_method": false}, "notes_on_the_results": {"notes": ["The plasma frequency is 0.91 eV along b, 0.71 at 12° from the normal to the ab plane and 0.58 at 12° from a, with a root mean square of 0.75. On their own k-mesh, these sums have 0.54 states per eV and atom at the Fermi level.", "The resistivity times λ is 82.6 × 10⁻¹⁶ Ω m² along b, 114 at 22° from [101] and 236 at 20° from [10−1], with a harmonic mean of 119.", "The remaining notes are on the crystal's structure and ground state.", "The magnetic order is undecided, since the lowest states are too close to rank with confidence.", "r²SCAN puts europium's filled 4f states too high, which often closes a gap. In that functional the crystal's electrons nearly fill whole bands, so the real one may well be a semiconductor.", "Spin–orbit coupling takes the ground state's density of states at the Fermi level from 0.46 to 0.79 per eV per atom. So large a change may come from a sharp peak, and is then unreliable."]}, "run_times": {"this_property": ["r²SCAN single point with band energies, 8 runs (26 atoms, 256 k-points, spin-polarised): from 77 s (bands at 60 k-points) to 5.2 min (bands at 553 k-points) on 16 vCPUs (Intel Xeon), summing to 27 min.", "BoltzTraP2, band interpolation and Boltzmann transport, 4 runs (26 atoms, 32 bands): from 7 s (60 irreducible k-points) to 14 s (1,107 irreducible k-points) on 4 vCPUs (Intel Xeon), summing to 45 s.", "Together these used 7.2 vCPU-hours."]}}